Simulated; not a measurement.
{"material": "Pnna GeAsSe(001) on R-3c TeO₃(01-12)", "family": "junctions of semiconductors and insulators", "design": {"substrate": "TeO3", "film": "GeAsSe", "fit": 1}, "method": "One abrupt interface between two stoichiometric slabs in vacuum, at 0 K, with the film strained to the substrate. Indices are on the axes of each space group's standard setting. Each crystal was relaxed beforehand in r²SCAN+rVV10 in VASP. The learned potential PET-MAD ranked its faces and endings, and with D3 chose the arrangement, and but for magnetic metals and some other magnets set the film's thinning and inner displacements and each slab's far face, which DFT holds as they are. r²SCAN+rVV10 in our DFT code (PAW, 480 eV, dipole correction) relaxed up to 6 Å on each side of the interface, and the same atoms of each slab alone, for up to three pairs of endings. The values are those of the pair with the highest work of separation less the cost of its two cuts, which is the potential's less what the bare slabs gain in DFT. Band edges are those of the unstrained bulk crystals in HSE06, plus any spin–orbit shift from r²SCAN in VASP, lined up by the atoms' potentials in each slab's middle, and followed to the interface along any field there.", "check_against_measurements": {"summary": "The valence offsets were compared with published measurements on 103 pairs, whatever face was measured, and the conduction offsets on 40, many of them derived from measured gaps. They were 0.91 and 0.93 eV off (root mean square). Half of the valence offsets were within 0.38 eV, but 19 missed by over 1 eV, and the worst by 3.9 eV. Sorted afterwards, those with a face that is said to be made neutral by a partly filled plane, or with a warning of a field, did no better than predicting no change, and those with a gap of over 6 eV were about 1.2 eV off. The work and the dipole are unchecked. About a fifth of the library was added after this comparison: most of its magnets, ordered alloys and semimetals, every crystal of over 24 atoms, and those with Pr, Nd or a noble gas.", "properties": {"valence offset": {"bar": "missed, with a mean error in a change of 0.92 eV, against a bar of 0.35 and 1.76 for predicting no change", "least_change_taken_as_resolved": "0.95 eV"}, "conduction offset": {"bar": "missed, with a mean error in a change of 0.70 eV, against a bar of 0.35 and 1.42 for predicting no change", "least_change_taken_as_resolved": "0.95 eV"}}}, "known_limit": "Our DFT code often warns that a k-mesh, which is shifted off Γ, lacks the crystal's symmetry. For 107 bulk crystals with that warning, the HSE06 gaps were within 0.1 eV of VASP's. Its effect on the slabs is untested.", "warnings": ["Nothing tests how far the two crystals would react in time, or whether this interface could be grown. Other faces, endings or oxygen contents can give very different values."], "caution": "Some of these results are doubtful; see the notes after them.", "substrate": {"formula": "TeO3", "space_group": "R-3c", "lattice_lengths_A": [4.883, 4.883, 13.041], "face": "(01-12)", "cells_in_the_ending": 1, "outer_planes_before_relaxing": "O, O₂ at 1.3 Å, Te₂ at 1.8 Å, O₂ at 2.3 Å (the cut goes through a plane of O₂, and leaves it partly filled, with O)", "on_the_relaxed_bare_face": "each element's outermost atom lies at a depth of 0.0 Å for O and 1.7 Å for Te", "hse06_gap_eV": 3.15, "r2scan_rvv10_gap_without_spin_orbit_coupling_eV": 2.13, "spin_orbit_coupling_included": true, "bare_ionisation_energy_eV": 11.22, "bare_electron_affinity_eV": 8.07}, "film": {"formula": "GeAsSe", "space_group": "Pnna", "lattice_lengths_A": [5.091, 10.189, 11.843], "face": "(001)", "cells_in_the_ending": 1, "outer_planes_before_relaxing": "As₂Se₂, Ge₃ at 1.6 Å, Ge at 1.8 Å", "on_the_relaxed_bare_face": "each element's outermost atom lies at a depth of 0.0 Å for Se, 0.2 Å for As and 1.5 Å for Ge", "note": "The lattice lengths are the unstrained crystal's, and the bare levels the strained film's.", "hse06_gap_eV": 2.28, "r2scan_rvv10_gap_without_spin_orbit_coupling_eV": 1.83, "spin_orbit_coupling_included": true, "bare_ionisation_energy_eV": 5.99, "bare_electron_affinity_eV": 3.72}, "fit": "1 cell of GeAsSe(001) on 2 of TeO₃(01-12), with [100] along [01-1-1], in 50.6 Å² and 144 atoms; the film is strained by +1.8% and −4.2% in the plane and +1.4% along its normal", "values": {"valence_offset_eV": 2.04, "conduction_offset_eV": 1.17, "work_of_separation_J_per_m2": 0.98, "shortest_distance_across_A": 1.78, "interface_dipole_eV": -3.18, "alignment": "staggered (type II), with the lower conduction edge in TeO₃ and the higher valence edge in GeAsSe"}, "standard_errors": {}, "definitions": {"valence_offset_eV": "The film's valence edge less the substrate's.", "conduction_offset_eV": "The film's conduction edge less the substrate's.", "work_of_separation_J_per_m2": "The energy to part the interface into two relaxed slabs, with the film still strained.", "shortest_distance_across_A": "The shortest distance between an atom of the substrate and one of the film.", "interface_dipole_eV": "How far joining raises the film's levels against the substrate's, from where a common vacuum level puts them."}, "search": ["the learned potential PET-MAD, with D3's dispersion, relaxed 32 placings, and has a work of separation of 1.09 J/m² for this one", "TeO₃ ends, before relaxing and in one cell of its face, in O, O₂ at 1.3 Å, Te₂ at 1.8 Å, O₂ at 2.3 Å (the cut goes through a plane of O₂, and leaves it partly filled, with O)", "GeAsSe ends, before relaxing and in one cell of its face, in As₂Se₂, Ge₃ at 1.6 Å, Ge at 1.8 Å"], "other_endings": [], "bonding": "shortest distance across 1.78 Å (As–O, the film's atom first); contacts within 1.17 times their covalent radii and 0.7 Å of both atoms' shortest: As–O 4.0 per nm² at 1.78 Å", "structure": {"cell_A": [[0.0, 5.181, 0.0], [-9.766, 0.0, 0.0], [0.0, 0.0, 57.6]], "symbols": "O O O Te Te O O O O O O Te Te O O O O O O Te Te O O O O O O Te Te O O O O O O Te Te O O O O O O Te Te O O O O O O Te Te O O O O O O Te Te O O O O O O Te Te O O O O O O Te Te O O O O O O Te Te O O O O O O Te Te O O O Se Se As As Ge Ge Ge Ge As As Se Se Se Se As As Ge Ge Ge Ge As As Se Se Se Se As As Ge Ge Ge Ge As As Se Se Se Se As As Ge Ge Ge Ge As As Se Se", "substrate_atoms": 96, "positions_from_the_learned_potential_A": [[-3.07, 4.13, 6.71], [-0.75, 5.04, 7.98], [-1.41, 2.42, 7.88], [-2.43, 4.05, 8.39], [-4.9, 1.45, 8.73], [-3.97, 3.06, 9.11], [-3.23, 0.57, 9.02], [-0.8, 1.29, 10.42], [-1.75, 3.9, 10.25], [-3.31, 2.1, 11.59], [-4.03, 4.71, 11.58], [-4.88, 1.15, 12.17], [-2.44, 3.75, 12.09], [-1.56, 0.19, 12.64], [-0.88, 2.78, 12.64], [-3.13, 3.6, 13.92], [-4.2, 1.01, 13.92], [-0.88, 4.43, 15.19], [-1.56, 1.84, 15.19], [-2.44, 3.46, 15.69], [-4.88, 0.87, 15.69], [-4.01, 2.49, 16.19], [-3.32, 5.08, 16.19], [-0.69, 0.72, 17.47], [-1.76, 3.31, 17.47], [-3.32, 1.55, 18.74], [-4.01, 4.14, 18.74], [-4.88, 0.58, 19.24], [-2.44, 3.17, 19.24], [-1.56, 4.79, 19.74], [-0.88, 2.2, 19.74], [-3.13, 3.02, 21.01], [-4.2, 0.43, 21.01], [-0.88, 3.85, 22.29], [-1.56, 1.26, 22.29], [-2.44, 2.88, 22.82], [-4.88, 0.29, 22.8], [-4.01, 1.92, 23.36], [-3.31, 4.51, 23.36], [-0.72, 0.15, 24.58], [-1.74, 2.72, 24.64], [-3.27, 0.81, 25.98], [-4.1, 3.46, 25.91], [-4.88, 5.11, 26.34], [-2.38, 2.57, 26.45], [-1.39, 4.24, 27.01], [-0.65, 1.61, 26.99], [-4.47, 4.95, 28.34], [-7.96, 4.13, 6.71], [-5.63, 5.04, 7.98], [-6.3, 2.42, 7.88], [-7.31, 4.05, 8.39], [-0.01, 1.45, 8.73], [-8.86, 3.06, 9.11], [-8.12, 0.57, 9.02], [-5.68, 1.29, 10.42], [-6.63, 3.9, 10.25], [-8.2, 2.1, 11.59], [-8.91, 4.71, 11.58], [-9.76, 1.15, 12.17], [-7.32, 3.75, 12.09], [-6.45, 0.19, 12.64], [-5.76, 2.78, 12.64], [-8.01, 3.6, 13.92], [-9.08, 1.01, 13.92], [-5.76, 4.43, 15.19], [-6.45, 1.84, 15.19], [-7.32, 3.46, 15.69], [0.0, 0.87, 15.69], [-8.89, 2.49, 16.19], [-8.2, 5.08, 16.19], [-5.57, 0.72, 17.47], [-6.64, 3.31, 17.47], [-8.2, 1.55, 18.74], [-8.89, 4.14, 18.74], [0.0, 0.58, 19.24], [-7.32, 3.17, 19.24], [-6.45, 4.79, 19.74], [-5.76, 2.2, 19.74], [-8.01, 3.02, 21.01], [-9.08, 0.43, 21.01], [-5.76, 3.85, 22.29], [-6.45, 1.26, 22.29], [-7.33, 2.89, 22.78], [-9.76, 0.3, 22.79], [-8.9, 1.94, 23.32], [-8.18, 4.52, 23.33], [-5.62, 0.18, 24.59], [-6.55, 2.77, 24.57], [-8.1, 0.88, 25.65], [-8.91, 3.5, 25.8], [-9.68, 0.0, 26.31], [-7.31, 2.53, 26.27], [-6.47, 4.14, 26.95], [-5.77, 1.54, 26.97], [-8.67, 5.02, 28.05], [-0.23, 1.65, 50.89], [-3.27, 4.93, 50.88], [-5.79, 2.39, 50.66], [-7.47, 4.2, 50.66], [-1.75, 0.7, 49.37], [-4.2, 3.52, 49.22], [-9.07, 3.07, 49.22], [-6.63, 0.71, 49.06], [-2.6, 2.4, 47.78], [-0.9, 4.19, 47.78], [-8.17, 1.64, 47.54], [-5.09, 4.95, 47.55], [-5.11, 2.36, 44.85], [-8.16, 4.21, 44.86], [-0.9, 1.59, 44.65], [-2.61, 4.98, 44.64], [-6.64, 3.29, 43.32], [-9.07, 0.46, 43.2], [-4.2, 0.93, 43.19], [-1.75, 3.28, 43.05], [-7.5, 1.6, 41.73], [-5.79, 4.99, 41.73], [-3.28, 2.34, 41.52], [-0.23, 4.23, 41.52], [-0.23, 1.64, 38.85], [-3.28, 4.93, 38.85], [-5.78, 2.39, 38.64], [-7.49, 4.19, 38.64], [-1.76, 0.69, 37.32], [-4.2, 3.52, 37.17], [-9.07, 3.06, 37.18], [-6.64, 0.7, 37.05], [-2.61, 2.39, 35.72], [-0.9, 4.18, 35.72], [-8.17, 1.62, 35.51], [-5.11, 4.96, 35.51], [-5.19, 2.37, 32.8], [-7.64, 4.73, 32.63], [-0.98, 1.34, 32.76], [-2.82, 4.87, 32.78], [-6.92, 2.96, 31.21], [-9.2, 0.45, 31.04], [-4.33, 0.83, 31.22], [-1.91, 3.11, 31.36], [-7.84, 1.13, 28.93], [-5.75, 4.83, 29.55], [-3.26, 2.22, 29.65], [-0.31, 3.8, 29.85]], "relaxed_positions_A": [[-3.07, 4.13, 6.71], [-0.75, 5.04, 7.98], [-1.41, 2.42, 7.88], [-2.43, 4.05, 8.39], [-4.9, 1.45, 8.73], [-3.97, 3.06, 9.11], [-3.23, 0.57, 9.02], [-0.8, 1.29, 10.42], [-1.75, 3.9, 10.25], [-3.31, 2.1, 11.59], [-4.03, 4.71, 11.58], [-4.88, 1.15, 12.17], [-2.44, 3.75, 12.09], [-1.56, 0.19, 12.64], [-0.88, 2.78, 12.64], [-3.13, 3.6, 13.92], [-4.2, 1.01, 13.92], [-0.88, 4.43, 15.19], [-1.56, 1.84, 15.19], [-2.44, 3.46, 15.69], [-4.88, 0.87, 15.69], [-4.01, 2.49, 16.19], [-3.32, 5.08, 16.19], [-0.69, 0.72, 17.47], [-1.76, 3.31, 17.47], [-3.32, 1.55, 18.74], [-4.01, 4.14, 18.74], [-4.88, 0.58, 19.24], [-2.44, 3.17, 19.24], [-1.56, 4.79, 19.74], [-0.88, 2.2, 19.74], [-3.13, 3.02, 21.01], [-4.2, 0.43, 21.01], [-0.88, 3.85, 22.29], [-1.56, 1.26, 22.29], [-2.44, 2.88, 22.83], [-4.88, 0.29, 22.8], [-4.01, 1.91, 23.31], [-3.32, 4.5, 23.32], [-0.68, 0.14, 24.56], [-1.79, 2.72, 24.64], [-3.29, 0.82, 25.92], [-4.14, 3.48, 25.84], [-4.87, 5.11, 26.31], [-2.42, 2.57, 26.48], [-1.38, 4.26, 26.95], [-0.63, 1.64, 26.92], [-4.5, 4.97, 28.28], [-7.96, 4.13, 6.71], [-5.63, 5.04, 7.98], [-6.3, 2.42, 7.88], [-7.31, 4.05, 8.39], [-0.01, 1.45, 8.73], [-8.86, 3.06, 9.11], [-8.12, 0.57, 9.02], [-5.68, 1.29, 10.42], [-6.63, 3.9, 10.25], [-8.2, 2.1, 11.59], [-8.91, 4.71, 11.58], [-9.76, 1.15, 12.17], [-7.32, 3.75, 12.09], [-6.45, 0.19, 12.64], [-5.76, 2.78, 12.64], [-8.01, 3.6, 13.92], [-9.08, 1.01, 13.92], [-5.76, 4.43, 15.19], [-6.45, 1.84, 15.19], [-7.32, 3.46, 15.69], [0.0, 0.87, 15.69], [-8.89, 2.49, 16.19], [-8.2, 5.08, 16.19], [-5.57, 0.72, 17.47], [-6.64, 3.31, 17.47], [-8.2, 1.55, 18.74], [-8.89, 4.14, 18.74], [0.0, 0.58, 19.24], [-7.32, 3.17, 19.24], [-6.45, 4.79, 19.74], [-5.76, 2.2, 19.74], [-8.01, 3.02, 21.01], [-9.08, 0.43, 21.01], [-5.76, 3.85, 22.29], [-6.45, 1.26, 22.29], [-7.32, 2.88, 22.77], [-9.76, 0.29, 22.79], [-8.89, 1.93, 23.29], [-8.19, 4.5, 23.29], [-5.62, 0.19, 24.56], [-6.56, 2.78, 24.54], [-8.09, 0.9, 25.65], [-8.87, 3.52, 25.8], [-9.68, 0.03, 26.32], [-7.3, 2.54, 26.24], [-6.48, 4.14, 26.92], [-5.79, 1.53, 26.94], [-8.7, 5.05, 28.03], [-0.2, 1.58, 50.92], [-3.24, 4.86, 50.92], [-5.76, 2.32, 50.7], [-7.44, 4.13, 50.7], [-1.72, 0.63, 49.4], [-4.17, 3.45, 49.25], [-9.03, 2.99, 49.26], [-6.6, 0.63, 49.09], [-2.57, 2.33, 47.81], [-0.86, 4.12, 47.82], [-8.14, 1.57, 47.58], [-5.06, 4.88, 47.58], [-5.08, 2.29, 44.88], [-8.13, 4.14, 44.89], [-0.86, 1.51, 44.68], [-2.57, 4.91, 44.68], [-6.6, 3.22, 43.35], [-9.03, 0.39, 43.23], [-4.17, 0.86, 43.22], [-1.72, 3.21, 43.08], [-7.47, 1.53, 41.76], [-5.75, 4.91, 41.76], [-3.25, 2.27, 41.55], [-0.19, 4.16, 41.56], [-0.2, 1.57, 38.88], [-3.25, 4.85, 38.88], [-5.75, 2.32, 38.67], [-7.46, 4.12, 38.67], [-1.72, 0.62, 37.35], [-4.17, 3.44, 37.21], [-9.04, 2.99, 37.21], [-6.61, 0.63, 37.08], [-2.58, 2.32, 35.75], [-0.87, 4.11, 35.76], [-8.14, 1.55, 35.54], [-5.08, 4.89, 35.55], [-5.19, 2.3, 32.82], [-7.62, 4.67, 32.61], [-0.95, 1.26, 32.77], [-2.79, 4.79, 32.81], [-6.93, 2.84, 31.28], [-9.21, 0.33, 31.03], [-4.35, 0.71, 31.25], [-1.9, 3.02, 31.38], [-7.86, 1.11, 28.99], [-5.77, 4.76, 29.51], [-3.26, 2.11, 29.7], [-0.34, 3.71, 29.82]], "largest_force_eV_per_A": 0.062}, "notes_on_the_results": {"warnings": ["Alone, the slab of TeO₃ has states deep in its gap, as a face that isn't fully reconstructed does. Its bare levels, the dipole and the work may therefore be far from a real surface's, and so may the line-up where the crystals hardly bond."]}, "run_times": ["structure search with the learned potential PET-MAD and D3 (144 atoms): 594 s on 16 vCPUs (AMD EPYC).", "r²SCAN+rVV10 potentials and edges of a bulk crystal in our DFT code, 2 runs (8 to 24 atoms): 7 to 32 s each on 16 vCPUs (Intel Xeon).", "HSE06 band edges of a bulk crystal in our DFT code (8 atoms): 11 s on 16 vCPUs (AMD EPYC).", "HSE06 band edges of a bulk crystal in our DFT code (24 atoms): 33 s on 60 vCPUs (Intel Xeon).", "r²SCAN+rVV10 relaxation of a slab in our DFT code, 3 runs (48 to 144 atoms): 46 to 875 s each on 16 vCPUs (AMD EPYC).", "r²SCAN+rVV10 single point of a slab in our DFT code, 3 runs (48 to 144 atoms): 20 to 193 s each on 16 vCPUs (AMD EPYC)."]}